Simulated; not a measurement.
{"material": "P31c Ge₃N₄(10-10) on P2₁/m TiS₃(001)", "family": "junctions of semiconductors and insulators", "design": {"substrate": "TiS3", "film": "Ge3N4", "fit": 1}, "method": "One abrupt interface between two stoichiometric slabs in vacuum, at 0 K, with the film strained to the substrate. Indices are on the axes of each space group's standard setting. Each crystal was relaxed beforehand in r²SCAN+rVV10 in VASP. The learned potential PET-MAD ranked its faces and endings, and with D3 chose the arrangement, and but for magnetic metals and some other magnets set the film's thinning and inner displacements and each slab's far face, which DFT holds as they are. r²SCAN+rVV10 in our DFT code (PAW, 480 eV, dipole correction) relaxed up to 6 Å on each side of the interface, and the same atoms of each slab alone, for up to three pairs of endings. The values are those of the pair with the highest work of separation less the cost of its two cuts, which is the potential's less what the bare slabs gain in DFT. Band edges are those of the unstrained bulk crystals in HSE06, plus any spin–orbit shift from r²SCAN in VASP, lined up by the atoms' potentials in each slab's middle, and followed to the interface along any field there.", "check_against_measurements": {"summary": "The valence offsets were compared with published measurements on 103 pairs, whatever face was measured, and the conduction offsets on 40, many of them derived from measured gaps. They were 0.91 and 0.93 eV off (root mean square). Half of the valence offsets were within 0.38 eV, but 19 missed by over 1 eV, and the worst by 3.9 eV. Sorted afterwards, those with a face that is said to be made neutral by a partly filled plane, or with a warning of a field, did no better than predicting no change, and those with a gap of over 6 eV were about 1.2 eV off. The work and the dipole are unchecked. About a fifth of the library was added after this comparison: most of its magnets, ordered alloys and semimetals, every crystal of over 24 atoms, and those with Pr, Nd or a noble gas.", "properties": {"valence offset": {"bar": "missed, with a mean error in a change of 0.92 eV, against a bar of 0.35 and 1.76 for predicting no change", "least_change_taken_as_resolved": "0.95 eV"}, "conduction offset": {"bar": "missed, with a mean error in a change of 0.70 eV, against a bar of 0.35 and 1.42 for predicting no change", "least_change_taken_as_resolved": "0.95 eV"}}}, "warnings": ["Only those faces of Ge₃N₄ that have small cells were tried, so it may have one of lower energy.", "Nothing tests how far the two crystals would react in time, or whether this interface could be grown. Other faces, endings or oxygen contents can give very different values."], "caution": "Some of these results are doubtful; see the notes after them.", "substrate": {"formula": "TiS3", "space_group": "P2_1/m", "lattice_lengths_A": [4.988, 3.403, 8.81], "face": "(001)", "cells_in_the_ending": 1, "outer_planes_before_relaxing": "S₂, Ti at 1.5 Å, S at 2.4 Å", "on_the_relaxed_bare_face": "each element's outermost atom lies at a depth of 0.0 Å for S and 1.5 Å for Ti", "hse06_gap_eV": 1.09, "r2scan_rvv10_gap_without_spin_orbit_coupling_eV": 0.49, "spin_orbit_coupling_included": false, "bare_ionisation_energy_eV": 5.85, "bare_electron_affinity_eV": 4.76}, "film": {"formula": "Ge3N4", "space_group": "P31c", "lattice_lengths_A": [8.207, 8.207, 5.936], "face": "(10-10)", "cells_in_the_ending": 1, "outer_planes_before_relaxing": "Ge, GeN at 0.7 Å, N₄ at 1.3 Å, Ge at 1.8 Å (the cut goes through a plane of Ge₂, and leaves it partly filled, with Ge)", "on_the_relaxed_bare_face": "each element's outermost atom lies at a depth of 0.0 Å for Ge and 0.1 Å for N", "note": "The lattice lengths are the unstrained crystal's, and the bare levels the strained film's.", "hse06_gap_eV": 3.82, "r2scan_rvv10_gap_without_spin_orbit_coupling_eV": 2.77, "spin_orbit_coupling_included": true, "bare_ionisation_energy_eV": 6.74, "bare_electron_affinity_eV": 2.92}, "fit": "1 cell of Ge₃N₄(10-10) on 3 of TiS₃(001), with [0001] along [1-10], in 50.9 Å² and 156 atoms; the film is strained by +4.1% and +0.4% in the plane and −1.7% along its normal", "values": {"valence_offset_eV": -0.03, "conduction_offset_eV": 2.7, "work_of_separation_J_per_m2": 0.58, "shortest_distance_across_A": 2.38, "interface_dipole_eV": 0.87, "alignment": "between types I and II, as the two valence edges are nearly level"}, "standard_errors": {}, "definitions": {"valence_offset_eV": "The film's valence edge less the substrate's.", "conduction_offset_eV": "The film's conduction edge less the substrate's.", "work_of_separation_J_per_m2": "The energy to part the interface into two relaxed slabs, with the film still strained.", "shortest_distance_across_A": "The shortest distance between an atom of the substrate and one of the film.", "interface_dipole_eV": "How far joining raises the film's levels against the substrate's, from where a common vacuum level puts them."}, "search": ["the learned potential PET-MAD, with D3's dispersion, relaxed 32 placings, and has a work of separation of 0.67 J/m² for this one", "TiS₃ ends, before relaxing and in one cell of its face, in S₂, Ti at 1.5 Å, S at 2.4 Å", "Ge₃N₄ ends, before relaxing and in one cell of its face, in Ge, GeN at 0.7 Å, N₄ at 1.3 Å, Ge at 1.8 Å (the cut goes through a plane of Ge₂, and leaves it partly filled, with Ge)"], "other_endings": [], "bonding": "shortest distance across 2.38 Å (Ge–S, the film's atom first); contacts within 1.17 times their covalent radii and 0.7 Å of both atoms' shortest: Ge–S 2.0 per nm² at 2.38 Å", "structure": {"cell_A": [[3.403, 4.988, 0.0], [-6.806, 4.988, 0.0], [0.0, 0.0, 60.48]], "symbols": "S S Ti S S Ti S S S S Ti S S Ti S S S S Ti S S Ti S S S S Ti S S Ti S S S S Ti S S Ti S S S S Ti S S Ti S S S S Ti S S Ti S S S S Ti S S Ti S S S S Ti S S Ti S S Ge Ge N N N N N Ge Ge Ge Ge N N N N N N Ge Ge Ge Ge N N N N N Ge Ge Ge Ge N N N N N Ge Ge Ge Ge N N N N N N Ge Ge Ge Ge N N N N N Ge Ge Ge Ge N N N N N Ge Ge Ge Ge N N N N N N Ge Ge Ge Ge N N N N N Ge Ge", "substrate_atoms": 72, "positions_from_the_learned_potential_A": [[-5.95, 4.88, 7.56], [-2.56, 6.91, 7.56], [-0.85, 5.89, 9.06], [-4.25, 3.4, 9.96], [-2.55, 5.89, 10.82], [-2.55, 8.38, 11.72], [-0.85, 7.36, 13.21], [-4.25, 4.4, 13.24], [-2.55, 6.02, 16.27], [-2.55, 8.05, 16.3], [-0.85, 7.02, 17.79], [-4.25, 4.53, 18.68], [-2.55, 7.02, 19.56], [-5.96, 4.53, 20.46], [-4.25, 3.51, 21.95], [-0.85, 5.53, 21.97], [-2.55, 7.16, 25.01], [-2.55, 9.18, 25.03], [-4.25, 3.17, 26.52], [-0.87, 5.65, 27.4], [-2.54, 8.16, 28.29], [-2.56, 5.66, 29.21], [-4.26, 4.65, 30.74], [-0.85, 6.68, 30.7], [0.86, 4.88, 7.56], [0.84, 1.92, 7.56], [-4.25, 5.89, 9.06], [-4.25, 8.39, 9.96], [-5.95, 5.89, 10.82], [0.85, 3.39, 11.72], [-4.25, 7.36, 13.21], [2.55, 4.4, 13.24], [-5.96, 6.02, 16.27], [0.85, 3.06, 16.3], [-4.25, 7.02, 17.79], [2.55, 4.53, 18.68], [0.85, 2.03, 19.56], [0.85, 4.53, 20.46], [-4.25, 8.49, 21.95], [-4.25, 5.53, 21.97], [0.85, 2.17, 25.01], [0.85, 4.2, 25.03], [-4.25, 8.16, 26.52], [-4.23, 5.65, 27.4], [0.86, 3.17, 28.28], [-5.88, 5.66, 29.15], [2.53, 4.66, 30.59], [-4.23, 6.68, 30.65], [-2.55, 4.88, 7.56], [-2.56, 1.92, 7.56], [-0.85, 0.9, 9.06], [-0.85, 3.4, 9.96], [0.85, 5.89, 10.82], [-2.55, 3.39, 11.72], [-0.85, 2.37, 13.21], [-0.85, 4.4, 13.24], [0.85, 6.02, 16.27], [-2.55, 3.06, 16.3], [-0.85, 2.03, 17.79], [-0.85, 4.53, 18.68], [-2.55, 2.03, 19.56], [-2.55, 4.53, 20.46], [-0.85, 3.51, 21.95], [2.55, 5.53, 21.97], [-2.55, 2.17, 25.01], [-2.55, 4.2, 25.03], [-0.85, 3.17, 26.52], [-0.85, 0.7, 27.43], [-2.56, 3.16, 28.3], [0.77, 5.68, 29.14], [-0.87, 4.65, 30.66], [-0.78, 1.71, 30.74], [1.33, 4.47, 52.92], [-5.91, 5.89, 52.31], [-0.87, 0.84, 52.87], [1.26, 2.8, 52.4], [-4.9, 4.54, 52.67], [-0.02, 5.62, 52.47], [-2.27, 3.6, 52.05], [-2.11, 1.85, 51.83], [-1.18, 4.84, 51.25], [1.28, 2.93, 50.47], [-3.83, 4.35, 51.26], [-2.64, 5.73, 50.56], [-5.76, 6.12, 50.38], [-1.8, 1.43, 50.06], [-0.08, 4.02, 50.01], [-3.9, 8.6, 50.03], [-0.9, 8.08, 49.92], [-2.58, 7.33, 49.6], [-0.38, 0.41, 49.5], [-2.94, 2.3, 48.93], [-0.38, 4.22, 48.24], [-0.38, 6.01, 47.89], [-2.02, 3.49, 47.87], [-3.02, 7.21, 47.76], [2.99, 5.25, 47.67], [0.83, 3.12, 47.37], [-4.18, 8.5, 47.1], [-1.64, 6.63, 46.67], [0.06, 1.63, 46.51], [-2.48, 3.51, 46.08], [-0.86, 8.1, 45.82], [-2.11, 5.26, 45.52], [-1.32, 2.22, 45.42], [-3.72, 8.48, 45.32], [-5.48, 6.01, 45.3], [-5.47, 4.2, 44.9], [-4.65, 7.3, 44.26], [-2.08, 5.41, 43.68], [-0.89, 2.39, 43.64], [0.76, 3.22, 43.41], [-2.2, 3.62, 43.12], [-5.18, 3.97, 43.1], [-3.48, 6.46, 43.1], [-0.5, 6.12, 43.08], [-0.95, 0.73, 42.79], [0.81, 4.88, 42.56], [-3.78, 2.91, 42.52], [-6.35, 4.81, 41.94], [-3.77, 6.69, 41.3], [-3.78, 8.5, 40.9], [-5.42, 5.98, 40.88], [0.38, 4.72, 40.78], [-0.41, 7.75, 40.69], [-2.57, 5.61, 40.38], [-0.78, 6.01, 40.11], [1.76, 4.13, 39.69], [-3.34, 4.13, 39.53], [-5.88, 6.01, 39.1], [2.54, 5.61, 38.83], [1.29, 2.76, 38.53], [-4.72, 4.72, 38.44], [-0.32, 5.98, 38.33], [-2.08, 3.51, 38.31], [-2.08, 1.72, 37.94], [-1.24, 4.79, 37.27], [1.33, 2.9, 36.69], [-4.29, 4.83, 36.6], [-2.61, 5.59, 36.29], [-5.61, 6.1, 36.19], [-1.79, 1.52, 36.18], [-0.11, 3.92, 36.16], [-4.06, 8.62, 35.8], [-4.33, 3.23, 35.65], [-2.13, 6.86, 34.94], [-0.41, 0.46, 35.66], [-2.88, 2.33, 34.93], [-0.43, 4.29, 34.38], [-0.59, 6.06, 34.17], [-1.76, 3.14, 33.71], [-3.16, 7.1, 33.5], [2.94, 5.32, 33.8], [0.8, 3.3, 33.37], [-4.24, 8.42, 33.87], [-0.46, 1.97, 33.07]], "relaxed_positions_A": [[-5.95, 4.88, 7.56], [-2.56, 6.91, 7.56], [-0.85, 5.89, 9.06], [-4.25, 3.4, 9.96], [-2.55, 5.89, 10.82], [-2.55, 8.38, 11.72], [-0.85, 7.36, 13.21], [-4.25, 4.4, 13.24], [-2.55, 6.02, 16.27], [-2.55, 8.05, 16.3], [-0.85, 7.02, 17.79], [-4.25, 4.53, 18.68], [-2.55, 7.02, 19.56], [-5.96, 4.53, 20.46], [-4.25, 3.51, 21.95], [-0.85, 5.53, 21.97], [-2.55, 7.16, 25.01], [-2.55, 9.18, 25.03], [-4.25, 3.17, 26.52], [-0.87, 5.65, 27.41], [-2.54, 8.16, 28.3], [-2.56, 5.66, 29.22], [-4.26, 4.66, 30.76], [-0.84, 6.66, 30.73], [0.86, 4.88, 7.56], [0.84, 1.92, 7.56], [-4.25, 5.89, 9.06], [-4.25, 8.39, 9.96], [-5.95, 5.89, 10.82], [0.85, 3.39, 11.72], [-4.25, 7.36, 13.21], [2.55, 4.4, 13.24], [-5.96, 6.02, 16.27], [0.85, 3.06, 16.3], [-4.25, 7.02, 17.79], [2.55, 4.53, 18.68], [0.85, 2.03, 19.56], [0.85, 4.53, 20.46], [-4.25, 8.49, 21.95], [-4.25, 5.53, 21.97], [0.85, 2.17, 25.01], [0.85, 4.2, 25.03], [-4.25, 8.16, 26.52], [-4.24, 5.66, 27.41], [0.85, 3.17, 28.29], [-5.89, 5.65, 29.18], [2.52, 4.65, 30.6], [-4.23, 6.69, 30.66], [-2.55, 4.88, 7.56], [-2.56, 1.92, 7.56], [-0.85, 0.9, 9.06], [-0.85, 3.4, 9.96], [0.85, 5.89, 10.82], [-2.55, 3.39, 11.72], [-0.85, 2.37, 13.21], [-0.85, 4.4, 13.24], [0.85, 6.02, 16.27], [-2.55, 3.06, 16.3], [-0.85, 2.03, 17.79], [-0.85, 4.53, 18.68], [-2.55, 2.03, 19.56], [-2.55, 4.53, 20.46], [-0.85, 3.51, 21.95], [2.55, 5.53, 21.97], [-2.55, 2.17, 25.01], [-2.55, 4.2, 25.03], [-0.85, 3.17, 26.52], [-0.85, 0.7, 27.44], [-2.56, 3.16, 28.31], [0.77, 5.67, 29.16], [-0.88, 4.63, 30.66], [-0.78, 1.7, 30.75], [1.33, 4.49, 52.9], [-5.92, 5.9, 52.29], [-0.87, 0.86, 52.85], [1.25, 2.82, 52.38], [-4.9, 4.56, 52.66], [-0.02, 5.64, 52.46], [-2.27, 3.62, 52.04], [-2.11, 1.87, 51.81], [-1.18, 4.86, 51.23], [1.28, 2.95, 50.45], [-3.83, 4.37, 51.24], [-2.64, 5.75, 50.54], [-5.76, 6.13, 50.37], [-1.81, 1.45, 50.04], [-0.09, 4.04, 50.0], [-3.91, 8.62, 50.01], [-0.9, 8.09, 49.9], [-2.59, 7.34, 49.58], [-0.39, 0.43, 49.48], [-2.95, 2.32, 48.91], [-0.39, 4.24, 48.23], [-0.38, 6.03, 47.87], [-2.02, 3.5, 47.85], [-3.02, 7.23, 47.75], [2.99, 5.27, 47.66], [0.83, 3.13, 47.35], [-4.19, 8.52, 47.08], [-1.65, 6.65, 46.66], [0.06, 1.65, 46.5], [-2.48, 3.53, 46.07], [-0.87, 8.12, 45.8], [-2.12, 5.28, 45.5], [-1.32, 2.24, 45.41], [-3.72, 8.49, 45.3], [-5.48, 6.02, 45.28], [-5.47, 4.21, 44.88], [-4.65, 7.32, 44.24], [-2.08, 5.42, 43.66], [-0.9, 2.41, 43.62], [0.75, 3.24, 43.4], [-2.2, 3.64, 43.1], [-5.19, 3.99, 43.08], [-3.48, 6.48, 43.08], [-0.5, 6.14, 43.06], [-0.95, 0.75, 42.77], [0.8, 4.9, 42.55], [-3.79, 2.93, 42.5], [-6.35, 4.83, 41.93], [-3.77, 6.71, 41.29], [-3.78, 8.52, 40.88], [-5.42, 6.0, 40.86], [0.38, 4.74, 40.76], [-0.41, 7.77, 40.67], [-2.57, 5.63, 40.36], [-0.78, 6.03, 40.1], [1.76, 4.15, 39.67], [-3.34, 4.15, 39.51], [-5.88, 6.03, 39.08], [2.53, 5.63, 38.81], [1.29, 2.78, 38.51], [-4.72, 4.74, 38.42], [-0.32, 6.0, 38.31], [-2.08, 3.53, 38.29], [-2.08, 1.74, 37.93], [-1.24, 4.81, 37.25], [1.33, 2.92, 36.68], [-4.29, 4.84, 36.58], [-2.61, 5.58, 36.25], [-5.6, 6.12, 36.16], [-1.78, 1.55, 36.16], [-0.09, 3.95, 36.13], [-4.05, 8.63, 35.78], [-4.34, 3.24, 35.63], [-2.14, 6.87, 34.93], [-0.41, 0.48, 35.66], [-2.88, 2.36, 34.92], [-0.42, 4.33, 34.36], [-0.58, 6.1, 34.13], [-1.75, 3.16, 33.7], [-3.16, 7.11, 33.47], [2.93, 5.33, 33.78], [0.8, 3.32, 33.35], [-4.24, 8.43, 33.86], [-0.45, 1.99, 33.09]], "largest_force_eV_per_A": 0.027}, "notes_on_the_results": {"warnings": ["The slab of Ge₃N₄ carries a field, by which its levels are put 0.21 eV higher at the interface than in its middle. The values are less sure for that.", "Alone, the slab of Ge₃N₄ has states deep in its gap, as a face that isn't fully reconstructed does. Its bare levels, the dipole and the work may therefore be far from a real surface's, and so may the line-up where the crystals hardly bond."]}, "run_times": ["structure search with the learned potential PET-MAD and D3 (156 atoms): 365 s on 16 vCPUs (AMD EPYC).", "r²SCAN+rVV10 potentials and edges of a bulk crystal in our DFT code, 2 runs (8 to 28 atoms): 4 to 26 s each on 16 vCPUs (AMD EPYC).", "HSE06 band edges of a bulk crystal in our DFT code (8 atoms): 6 s on 16 vCPUs (AMD EPYC).", "HSE06 band edges of a bulk crystal in our DFT code (28 atoms): 16 s on 60 vCPUs (AMD EPYC).", "r²SCAN+rVV10 relaxation of a slab in our DFT code, 3 runs (72 to 156 atoms): 52 to 787 s each on 16 vCPUs (AMD EPYC, Intel Xeon).", "r²SCAN+rVV10 single point of a slab in our DFT code, 3 runs (72 to 156 atoms): 83 to 546 s each on 16 vCPUs (Intel Xeon)."]}